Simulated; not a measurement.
{"material": "P6₃/mmc Ta₄AlC₃(0001) on Pnma LaYO₃(001)", "family": "metals on semiconductors and insulators", "design": {"substrate": "LaYO3", "film": "Ta4AlC3", "fit": 1}, "method": "One abrupt interface between two stoichiometric slabs in vacuum, at 0 K, with the film strained to the substrate. Indices are on the axes of each space group's standard setting. Each crystal was relaxed beforehand in r²SCAN+rVV10 in VASP. The learned potential PET-MAD ranked its faces and endings, and with D3 chose the arrangement, and but for magnetic metals and some other magnets set the film's thinning and inner displacements and each slab's far face, which DFT holds as they are. r²SCAN+rVV10 in our DFT code (PAW, 480 eV, dipole correction) relaxed up to 6 Å on each side of the interface, and the same atoms of each slab alone, for up to three pairs of endings. The values are those of the pair with the highest work of separation less the cost of its two cuts, which is the potential's less what the bare slabs gain in DFT. Band edges are those of the unstrained bulk crystals in HSE06, plus any spin–orbit shift from r²SCAN in VASP, lined up by the atoms' potentials in each slab's middle, and followed to the interface along any field there.", "check_against_measurements": {"summary": "The barriers were compared with published measurements on 249 pairs, whatever face was measured and with a pair's two barriers related by its measured gap, and were 0.45 eV off for electrons and 0.53 for holes (root mean square), with the largest misses on wide gaps. Their differences between two substrates under one metal beat predicting none, though for electrons only narrowly without the gaps of over 5 eV, but those between two metals on one substrate didn't: they were 0.44 eV off against 0.38, though 70% of those measured at 0.2 eV or more had the right sign. The works were compared with those of 62 pairs, mostly from liquid drops on ceramics or glass and then raised by 28% (the median by which the solid metals' calculated surface energies exceed their liquids' measured surface tensions), and were 0.76 J/m² too high on average, most of all on nitrides, SiC and diamond, and their differences were worse than predicting none (1.04 against 0.54 J/m²). The dipole is unchecked. Where two metals' barriers were calculated to differ by 0.65 eV or more, the measured difference was typically a third of that, so a ranking of metals is the calculation's, and may not hold in real contacts. The 25 electron barriers that were calculated at 0.6 eV or less, with 1.5 eV or more for holes, were 0.5 eV too low on average. About a fifth of the library was added after this comparison: most of its magnets, ordered alloys and semimetals, every crystal of over 24 atoms, and those with Pr, Nd or a noble gas. Eleven electron barriers with those metals, seven of them Cr's, were then 0.77 eV off, or 0.43 without Cr on BN, which was 2.2 eV too low. Three more were stopped unfinished.", "properties": {"electron barrier": {"bar": "missed, with an error in a change of substrate of 0.63 eV, against a bar of 0.40 and 1.31 for predicting no change", "least_change_taken_as_resolved": "0.65 eV"}, "hole barrier": {"bar": "missed, with an error in a change of substrate of 0.80 eV, against a bar of 0.40 and 1.71 for predicting no change", "least_change_taken_as_resolved": "0.8 eV"}}, "failed": {"a barrier's change between two metals on one substrate": "an error of 0.44 eV, against a bar of 0.40 and 0.38 for predicting no change", "work of separation": "an error in a change of 1.04 J/m², against a bar of 0.45 and 0.54 for predicting no change"}}, "known_limit": "Against measurements of liquid metals on crystals with a gap, this method's works of separation did worse than predicting no change. They are those of ideal, clean faces, and can be many times the measured ones, above all on diamond, SiC and nitrides.", "warnings": ["Nothing tests how far the two crystals would react in time, or whether this interface could be grown. Other faces, endings or oxygen contents can give very different values."], "substrate": {"formula": "LaYO3", "space_group": "Pnma", "lattice_lengths_A": [6.075, 8.487, 5.868], "face": "(001)", "cells_in_the_ending": 1, "outer_planes_before_relaxing": "O₂, O at 0.4 Å, La₂Y₂ at 1.1 Å, O at 1.9 Å", "on_the_relaxed_bare_face": "each element's outermost atom lies at a depth of 0.0 Å for O, 0.5 Å for La and 0.8 Å for Y", "hse06_gap_eV": 6.36, "r2scan_rvv10_gap_without_spin_orbit_coupling_eV": 4.99, "spin_orbit_coupling_included": true, "bare_ionisation_energy_eV": 6.02, "bare_electron_affinity_eV": -0.34}, "film": {"formula": "Ta4AlC3", "space_group": "P6_3/mmc", "lattice_lengths_A": [3.118, 3.118, 24.13], "face": "(0001)", "cells_in_the_ending": 1, "outer_planes_before_relaxing": "Al, Ta at 2.2 Å", "on_the_relaxed_bare_face": "each element's outermost atom lies at a depth of 0.0 Å for Al, 2.2 Å for Ta and 3.4 Å for C", "note": "The lattice lengths are the unstrained crystal's, and the bare levels the strained film's.", "bare_work_function_eV": 4.46}, "fit": "12 cells of Ta₄AlC₃(0001) on 2 of LaYO₃(001), with [11-20] along [100], in 103.1 Å² and 236 atoms; the film is strained by +4.8% and −2.6% in the plane and −0.7% along its normal", "values": {"electron_barrier_eV": 2.15, "hole_barrier_eV": 4.21, "work_of_separation_J_per_m2": 2.28, "shortest_distance_across_A": 1.78, "interface_dipole_eV": 2.65}, "standard_errors": {}, "definitions": {"electron_barrier_eV": "The substrate's conduction edge less the Fermi level.", "hole_barrier_eV": "The Fermi level less the substrate's valence edge.", "work_of_separation_J_per_m2": "The energy to part the interface into two relaxed slabs, with the film still strained.", "shortest_distance_across_A": "The shortest distance between an atom of the substrate and one of the film.", "interface_dipole_eV": "How far joining raises the film's levels against the substrate's, from where a common vacuum level puts them."}, "search": ["the learned potential PET-MAD, with D3's dispersion, relaxed 32 placings of 2 pairs of endings, and has a work of separation of 2.07 J/m² for this one", "LaYO₃ ends, before relaxing and in one cell of its face, in O₂, O at 0.4 Å, La₂Y₂ at 1.1 Å, O at 1.9 Å", "Ta₄AlC₃ ends, before relaxing and in one cell of its face, in Al, Ta at 2.2 Å"], "other_endings": ["in the same DFT with Ta₄AlC₃ ending in Ta, C at 1.2 Å, Ta at 2.5 Å, which ranks 0.08 J/m² behind: electron barrier 2.34 eV, hole barrier 4.01 eV, dipole +2.89 eV and work of separation 2.19 J/m², with a bare work function of 4.89 eV for Ta₄AlC₃ and Ta–O nearest across (its joined cell's furthest atom, of O, moved 0.47 Å)"], "bonding": "shortest distance across 1.78 Å (Al–O, the film's atom first); contacts within 1.17 times their covalent radii and 0.7 Å of both atoms' shortest: Al–O 5.8 per nm² at 1.78–1.83 Å, Al–Y 3.9 per nm² at 3.02–3.22 Å, Al–La 5.8 per nm² at 3.11–3.69 Å", "structure": {"cell_A": [[6.075, 0.0, 0.0], [0.0, 16.974, 0.0], [0.0, 0.0, 44.8]], "symbols": "O O O La Y Y La O O O O O O La Y Y La O O O O O O La Y Y La O O O O O O La Y Y La O O O O O O La Y Y La O O O O O O La Y Y La O O O O O O La Y Y La O O O O O O La Y Y La O O O O O O La Y Y La O O O O O O La Y Y La O O O O O O La Y Y La O O O O O O La Y Y La O O O O O O La Y Y La O O O O O O La Y Y La O O O Ta C Ta C Ta C Ta Al Ta C Ta C Ta C Ta Al Ta C Ta C Ta C Ta Al Ta C Ta C Ta C Ta Al Ta C Ta C Ta C Ta Al Ta C Ta C Ta C Ta Al Ta C Ta C Ta C Ta Al Ta C Ta C Ta C Ta Al Ta C Ta C Ta C Ta Al Ta C Ta C Ta C Ta Al Ta C Ta C Ta C Ta Al Ta C Ta C Ta C Ta Al", "substrate_atoms": 140, "positions_from_the_learned_potential_A": [[2.26, 4.06, 6.97], [2.26, 0.18, 6.97], [0.55, 6.37, 7.38], [3.26, 2.12, 7.67], [0.22, 16.95, 7.83], [0.23, 4.27, 7.83], [2.94, 6.37, 7.49], [5.65, 2.12, 7.97], [4.31, 4.89, 8.87], [4.3, 7.84, 8.86], [1.01, 4.53, 9.79], [1.01, 8.21, 9.79], [2.72, 2.12, 9.91], [5.75, 6.36, 10.55], [3.07, 16.95, 10.65], [3.07, 4.26, 10.65], [0.36, 2.12, 10.82], [3.39, 6.37, 11.43], [4.9, 3.66, 11.8], [4.9, 0.59, 11.8], [1.86, 3.66, 12.48], [1.86, 0.59, 12.48], [0.36, 6.37, 12.85], [3.34, 2.12, 13.52], [0.0, 0.0, 13.61], [0.0, 4.24, 13.61], [2.74, 6.37, 13.7], [5.71, 2.12, 14.37], [4.22, 4.83, 14.74], [4.22, 7.9, 14.74], [1.18, 4.83, 15.42], [1.18, 7.9, 15.42], [2.67, 2.12, 15.78], [5.77, 6.37, 16.45], [3.04, 0.0, 16.54], [3.04, 4.24, 16.54], [0.3, 2.12, 16.64], [3.4, 6.37, 17.31], [4.9, 3.66, 17.67], [4.9, 0.59, 17.67], [1.86, 3.66, 18.35], [1.86, 0.59, 18.35], [0.36, 6.37, 18.71], [3.34, 2.12, 19.38], [0.0, 0.0, 19.48], [0.0, 4.24, 19.48], [2.74, 6.37, 19.57], [5.71, 2.12, 20.24], [4.22, 4.83, 20.6], [4.22, 7.9, 20.6], [1.18, 4.9, 21.27], [1.14, 8.0, 21.37], [2.63, 2.12, 21.68], [5.77, 6.38, 22.29], [2.99, 0.0, 22.4], [2.98, 4.24, 22.39], [0.22, 2.12, 22.54], [3.4, 6.37, 23.13], [4.76, 3.61, 23.63], [4.75, 0.64, 23.65], [1.63, 3.62, 24.16], [1.63, 0.62, 24.16], [0.36, 6.34, 24.59], [3.17, 2.12, 25.2], [5.94, 0.01, 25.4], [5.93, 4.25, 25.39], [2.77, 6.43, 25.38], [5.31, 2.13, 26.27], [3.82, 4.62, 26.29], [4.29, 7.96, 26.34], [2.26, 12.55, 6.97], [2.26, 8.67, 6.97], [0.55, 14.85, 7.38], [3.26, 10.61, 7.67], [0.22, 8.47, 7.83], [0.23, 12.75, 7.83], [2.94, 14.85, 7.49], [5.65, 10.61, 7.97], [4.31, 13.38, 8.87], [4.3, 16.33, 8.86], [1.01, 13.01, 9.79], [1.01, 16.69, 9.79], [2.72, 10.61, 9.91], [5.75, 14.85, 10.55], [3.07, 8.47, 10.65], [3.07, 12.75, 10.65], [0.36, 10.61, 10.82], [3.39, 14.85, 11.43], [4.9, 12.14, 11.8], [4.9, 9.07, 11.8], [1.86, 12.14, 12.48], [1.86, 9.07, 12.48], [0.36, 14.85, 12.85], [3.34, 10.61, 13.52], [0.0, 8.49, 13.61], [0.0, 12.73, 13.61], [2.74, 14.85, 13.7], [5.71, 10.61, 14.37], [4.22, 13.32, 14.74], [4.22, 16.39, 14.74], [1.18, 13.32, 15.42], [1.18, 16.39, 15.42], [2.67, 10.61, 15.78], [5.77, 14.85, 16.45], [3.04, 8.49, 16.54], [3.04, 12.73, 16.54], [0.3, 10.61, 16.64], [3.4, 14.85, 17.31], [4.9, 12.14, 17.67], [4.9, 9.07, 17.67], [1.86, 12.14, 18.35], [1.86, 9.07, 18.35], [0.36, 14.85, 18.71], [3.34, 10.61, 19.38], [0.0, 8.49, 19.48], [0.0, 12.73, 19.48], [2.74, 14.85, 19.57], [5.71, 10.61, 20.24], [4.22, 13.32, 20.6], [4.22, 16.39, 20.6], [1.13, 13.19, 21.38], [1.18, 16.31, 21.28], [2.71, 10.61, 21.71], [5.78, 14.83, 22.31], [3.06, 8.49, 22.4], [3.07, 12.72, 22.41], [0.33, 10.63, 22.44], [3.41, 14.85, 23.12], [4.94, 12.11, 23.63], [4.95, 9.12, 23.6], [1.99, 12.19, 24.31], [2.0, 9.0, 24.32], [0.38, 14.88, 24.6], [3.47, 10.6, 25.17], [0.1, 8.47, 25.34], [0.11, 12.74, 25.38], [2.76, 14.79, 25.37], [5.91, 10.6, 26.2], [4.34, 13.35, 26.4], [3.83, 16.57, 26.32], [3.34, 12.26, 37.83], [1.82, 13.21, 36.65], [3.34, 14.16, 35.37], [3.34, 12.31, 34.06], [1.82, 13.3, 32.76], [3.37, 14.25, 31.49], [3.3, 12.41, 30.35], [1.68, 13.24, 28.17], [4.86, 15.09, 37.83], [3.34, 16.04, 36.65], [4.86, 0.02, 35.37], [4.86, 15.14, 34.06], [3.37, 16.12, 32.75], [4.9, 0.09, 31.47], [4.9, 15.22, 30.28], [3.63, 16.44, 28.11], [0.31, 12.26, 37.83], [4.86, 13.21, 36.65], [0.3, 14.16, 35.37], [0.31, 12.31, 34.06], [4.87, 13.3, 32.76], [0.32, 14.25, 31.46], [0.25, 12.37, 30.29], [4.66, 13.42, 28.16], [1.82, 15.09, 37.83], [0.31, 16.04, 36.65], [1.82, 0.02, 35.37], [1.82, 15.14, 34.06], [0.33, 16.12, 32.75], [1.86, 0.11, 31.46], [1.88, 15.21, 30.32], [0.54, 16.02, 28.2], [3.34, 0.95, 37.83], [1.82, 1.9, 36.65], [3.34, 2.85, 35.37], [3.34, 1.0, 34.06], [1.85, 1.97, 32.76], [3.38, 2.94, 31.47], [3.4, 1.09, 30.3], [1.89, 1.95, 28.21], [4.86, 3.78, 37.83], [3.34, 4.73, 36.65], [4.86, 5.68, 35.37], [4.86, 3.83, 34.06], [3.35, 4.81, 32.75], [4.82, 5.76, 31.45], [4.91, 3.91, 30.26], [3.51, 4.61, 28.07], [0.31, 0.95, 37.83], [4.86, 1.9, 36.65], [0.3, 2.85, 35.37], [0.31, 1.0, 34.06], [4.88, 1.98, 32.75], [0.33, 2.93, 31.47], [0.35, 1.07, 30.3], [5.1, 2.12, 28.09], [1.82, 3.78, 37.83], [0.31, 4.73, 36.65], [1.82, 5.68, 35.37], [1.82, 3.83, 34.06], [0.3, 4.81, 32.75], [1.8, 5.77, 31.48], [1.86, 3.9, 30.33], [0.67, 5.12, 28.22], [3.34, 6.6, 37.83], [1.82, 7.55, 36.65], [3.34, 8.5, 35.37], [3.34, 6.65, 34.06], [1.81, 7.63, 32.75], [3.31, 8.58, 31.44], [3.27, 6.71, 30.21], [1.59, 7.85, 28.18], [4.86, 9.43, 37.83], [3.34, 10.38, 36.65], [4.86, 11.33, 35.37], [4.86, 9.48, 34.06], [3.33, 10.46, 32.76], [4.83, 11.41, 31.48], [4.82, 9.57, 30.27], [3.13, 10.61, 28.31], [0.31, 6.6, 37.83], [4.86, 7.55, 36.65], [0.3, 8.5, 35.37], [0.31, 6.65, 34.06], [4.82, 7.63, 32.75], [0.25, 8.6, 31.5], [0.25, 6.76, 30.35], [4.58, 7.85, 28.1], [1.82, 9.43, 37.83], [0.31, 10.38, 36.65], [1.82, 11.33, 35.37], [1.82, 9.48, 34.06], [0.28, 10.46, 32.77], [1.78, 11.44, 31.49], [1.76, 9.57, 30.35], [0.16, 10.55, 28.01]], "relaxed_positions_A": [[2.26, 4.06, 6.97], [2.26, 0.18, 6.97], [0.55, 6.37, 7.38], [3.26, 2.12, 7.67], [0.22, 16.95, 7.83], [0.23, 4.27, 7.83], [2.94, 6.37, 7.49], [5.65, 2.12, 7.97], [4.31, 4.89, 8.87], [4.3, 7.84, 8.86], [1.01, 4.53, 9.79], [1.01, 8.21, 9.79], [2.72, 2.12, 9.91], [5.75, 6.36, 10.55], [3.07, 16.95, 10.65], [3.07, 4.26, 10.65], [0.36, 2.12, 10.82], [3.39, 6.37, 11.43], [4.9, 3.66, 11.8], [4.9, 0.59, 11.8], [1.86, 3.66, 12.48], [1.86, 0.59, 12.48], [0.36, 6.37, 12.85], [3.34, 2.12, 13.52], [0.0, 0.0, 13.61], [0.0, 4.24, 13.61], [2.74, 6.37, 13.7], [5.71, 2.12, 14.37], [4.22, 4.83, 14.74], [4.22, 7.9, 14.74], [1.18, 4.83, 15.42], [1.18, 7.9, 15.42], [2.67, 2.12, 15.78], [5.77, 6.37, 16.45], [3.04, 0.0, 16.54], [3.04, 4.24, 16.54], [0.3, 2.12, 16.64], [3.4, 6.37, 17.31], [4.9, 3.66, 17.67], [4.9, 0.59, 17.67], [1.86, 3.66, 18.35], [1.86, 0.59, 18.35], [0.36, 6.37, 18.71], [3.34, 2.12, 19.38], [0.0, 0.0, 19.48], [0.0, 4.24, 19.48], [2.74, 6.37, 19.57], [5.71, 2.12, 20.24], [4.22, 4.83, 20.6], [4.22, 7.9, 20.6], [1.18, 4.87, 21.26], [1.17, 7.95, 21.31], [2.65, 2.12, 21.65], [5.76, 6.37, 22.31], [2.99, -0.0, 22.4], [2.98, 4.25, 22.41], [0.24, 2.13, 22.54], [3.39, 6.37, 23.13], [4.78, 3.64, 23.61], [4.78, 0.62, 23.62], [1.63, 3.62, 24.14], [1.65, 0.62, 24.14], [0.33, 6.35, 24.57], [3.19, 2.13, 25.19], [5.95, -0.01, 25.39], [5.93, 4.27, 25.4], [2.75, 6.43, 25.42], [5.36, 2.14, 26.29], [3.81, 4.58, 26.31], [4.3, 7.96, 26.38], [2.26, 12.55, 6.97], [2.26, 8.67, 6.97], [0.55, 14.85, 7.38], [3.26, 10.61, 7.67], [0.22, 8.47, 7.83], [0.23, 12.75, 7.83], [2.94, 14.85, 7.49], [5.65, 10.61, 7.97], [4.31, 13.38, 8.87], [4.3, 16.33, 8.86], [1.01, 13.01, 9.79], [1.01, 16.69, 9.79], [2.72, 10.61, 9.91], [5.75, 14.85, 10.55], [3.07, 8.47, 10.65], [3.07, 12.75, 10.65], [0.36, 10.61, 10.82], [3.39, 14.85, 11.43], [4.9, 12.14, 11.8], [4.9, 9.07, 11.8], [1.86, 12.14, 12.48], [1.86, 9.07, 12.48], [0.36, 14.85, 12.85], [3.34, 10.61, 13.52], [0.0, 8.49, 13.61], [0.0, 12.73, 13.61], [2.74, 14.85, 13.7], [5.71, 10.61, 14.37], [4.22, 13.32, 14.74], [4.22, 16.39, 14.74], [1.18, 13.32, 15.42], [1.18, 16.39, 15.42], [2.67, 10.61, 15.78], [5.77, 14.85, 16.45], [3.04, 8.49, 16.54], [3.04, 12.73, 16.54], [0.3, 10.61, 16.64], [3.4, 14.85, 17.31], [4.9, 12.14, 17.67], [4.9, 9.07, 17.67], [1.86, 12.14, 18.35], [1.86, 9.07, 18.35], [0.36, 14.85, 18.71], [3.34, 10.61, 19.38], [0.0, 8.49, 19.48], [0.0, 12.73, 19.48], [2.74, 14.85, 19.57], [5.71, 10.61, 20.24], [4.22, 13.32, 20.6], [4.22, 16.39, 20.6], [1.16, 13.25, 21.32], [1.18, 16.34, 21.25], [2.71, 10.61, 21.65], [5.77, 14.84, 22.32], [3.06, 8.5, 22.4], [3.06, 12.73, 22.41], [0.34, 10.63, 22.49], [3.4, 14.85, 23.12], [4.93, 12.14, 23.63], [4.93, 9.11, 23.59], [1.89, 12.13, 24.21], [1.9, 9.08, 24.21], [0.35, 14.88, 24.57], [3.41, 10.61, 25.2], [0.07, 8.47, 25.35], [0.09, 12.76, 25.4], [2.76, 14.82, 25.41], [5.92, 10.61, 26.24], [4.35, 13.35, 26.45], [3.9, 16.6, 26.36], [3.36, 12.27, 37.92], [1.84, 13.23, 36.74], [3.36, 14.17, 35.46], [3.36, 12.32, 34.15], [1.84, 13.29, 32.83], [3.4, 14.25, 31.56], [3.33, 12.39, 30.41], [1.7, 13.21, 28.13], [4.88, 15.1, 37.92], [3.36, 16.05, 36.74], [4.88, 0.03, 35.46], [4.88, 15.15, 34.15], [3.38, 16.11, 32.82], [4.91, 0.09, 31.55], [4.93, 15.2, 30.33], [3.7, 16.48, 28.14], [0.32, 12.27, 37.92], [4.88, 13.23, 36.74], [0.32, 14.17, 35.46], [0.32, 12.32, 34.15], [4.88, 13.3, 32.83], [0.35, 14.24, 31.55], [0.3, 12.35, 30.35], [4.64, 13.4, 28.2], [1.84, 15.1, 37.92], [0.32, 16.05, 36.74], [1.84, 0.03, 35.46], [1.84, 15.15, 34.15], [0.34, 16.11, 32.82], [1.87, 0.1, 31.55], [1.9, 15.18, 30.36], [0.65, 16.04, 28.15], [3.36, 0.96, 37.92], [1.84, 1.91, 36.74], [3.36, 2.86, 35.46], [3.36, 1.01, 34.15], [1.86, 1.97, 32.83], [3.39, 2.93, 31.55], [3.41, 1.06, 30.37], [1.95, 1.97, 28.19], [4.88, 3.79, 37.92], [3.36, 4.74, 36.74], [4.88, 5.69, 35.46], [4.88, 3.84, 34.15], [3.36, 4.8, 32.81], [4.84, 5.75, 31.53], [4.91, 3.89, 30.32], [3.45, 4.54, 28.08], [0.32, 0.96, 37.92], [4.88, 1.91, 36.74], [0.32, 2.86, 35.46], [0.32, 1.01, 34.15], [4.9, 1.98, 32.82], [0.34, 2.92, 31.55], [0.36, 1.05, 30.35], [5.2, 2.16, 28.1], [1.84, 3.79, 37.92], [0.32, 4.74, 36.74], [1.84, 5.69, 35.46], [1.84, 3.84, 34.15], [0.32, 4.79, 32.82], [1.82, 5.76, 31.55], [1.87, 3.87, 30.39], [0.68, 5.14, 28.19], [3.36, 6.62, 37.92], [1.84, 7.57, 36.74], [3.36, 8.52, 35.46], [3.36, 6.67, 34.15], [1.83, 7.62, 32.82], [3.34, 8.57, 31.54], [3.3, 6.7, 30.29], [1.54, 7.86, 28.14], [4.88, 9.45, 37.92], [3.36, 10.4, 36.74], [4.88, 11.35, 35.46], [4.88, 9.5, 34.15], [3.35, 10.46, 32.83], [4.86, 11.41, 31.56], [4.85, 9.55, 30.34], [3.15, 10.66, 28.29], [0.32, 6.62, 37.92], [4.88, 7.57, 36.74], [0.32, 8.52, 35.46], [0.32, 6.67, 34.15], [4.86, 7.63, 32.81], [0.29, 8.59, 31.56], [0.28, 6.73, 30.39], [4.59, 7.83, 28.14], [1.84, 9.45, 37.92], [0.32, 10.4, 36.74], [1.84, 11.35, 35.46], [1.84, 9.5, 34.15], [0.31, 10.45, 32.83], [1.81, 11.42, 31.58], [1.8, 9.56, 30.4], [0.19, 10.54, 28.04]], "largest_force_eV_per_A": 0.024}, "run_times": ["structure search with the learned potential PET-MAD and D3 (236 atoms): 370 s on 16 vCPUs (Intel Xeon).", "r²SCAN+rVV10 potentials and edges of a bulk crystal in our DFT code (20 atoms): 8 s on 16 vCPUs (AMD EPYC).", "HSE06 band edges of a bulk crystal in our DFT code (20 atoms): 29 s on 60 vCPUs (AMD EPYC).", "r²SCAN+rVV10 relaxation of a slab in our DFT code, 6 runs (96 to 236 atoms): 90 to 4,809 s each on 16 vCPUs (Intel Xeon).", "r²SCAN+rVV10 single point of a slab in our DFT code, 2 runs (236 atoms): 192 to 687 s each on 60 vCPUs (AMD EPYC, Intel Xeon).", "r²SCAN+rVV10 single point of a slab in our DFT code, 3 runs (96 to 140 atoms): 45 to 261 s each on 16 vCPUs (Intel Xeon)."]}